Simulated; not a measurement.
{"formula": "Cs3MoReO8", "space_group": "R3m", "property": "Bader charges", "method": {"name": "r²SCAN, with Bader's analysis of the density", "program": "our DFT code", "known_error": "In our tests on over 100 crystals, our DFT code's and VASP's mean charges of an element differed by 0.01 e in the median, and by about 0.3 e at most, in perchlorates, where our DFT code's match a calculation with all the electrons."}, "notes": ["Sites are numbered by element in the order of the structure's list, and are given only where an element's atoms differ by 0.05 e or more.", "A Bader charge is not an oxidation state: in a salt it's usually smaller, and in an alloy it also counts how the atoms share the space.", "Our own script averages the atoms' charges, and gives any maximum of the density on a bond between two like atoms of a non-metal or metalloid to those atoms.", "The values leave out spin–orbit coupling.", "The remaining notes are on the crystal's structure and ground state.", "In a wide-gap oxide of Ti, V, Nb, Ta, Mo or W, the gap in r²SCAN is typically 0 to 15% below the measured edge of absorption, by our tests."], "values": {"mean_charges_e": {"Cs": 0.9, "Mo": 2.65, "Re": 2.91, "O": -1.03}, "charges_of_unlike_sites_e": {"O1": -0.95, "O2": -1.09, "O3": -1.11, "O4": -0.97}, "mean_basin_volumes_Å3": {"Cs": 34.6, "Mo": 11.5, "Re": 12.1, "O": 19.1}}, "structure": {"cell": {"a": 6.449, "c": 23.338}, "sites": [["Cs", "3a", 0, 0, 0], ["Cs", "3a", 0, 0, 0.1913], ["Cs", "3a", 0, 0, 0.4013], ["Mo", "3a", 0, 0, 0.7902], ["Re", "3a", 0, 0, 0.6043], ["O", "3a", 0, 0, 0.5305], ["O", "3a", 0, 0, 0.866], ["O", "9b", 0.1491, 0.8509, 0.7642], ["O", "9b", 0.187, 0.813, 0.2955]], "relaxed_in": "r²SCAN", "starting_structure": "a guess, made by putting other elements into another crystal's structure, and relaxing or resizing it with learned potentials"}, "ground_state": {"method": "r²SCAN", "program": "our DFT code", "energy_above_hull_meV_per_atom": 0, "magnetic_order": "none"}, "run_times": {"this_property": ["Our DFT code, r²SCAN single point with Bader charges (13 atoms, 196 k-points): 31 s on 4 vCPUs (Intel Xeon)."]}}